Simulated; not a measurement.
{"subject": "Segregation of Sn to the Σ13 (510)[001] symmetric tilt boundary of Mo (bcc)", "series": ["Guests at the Σ13 (510)[001] symmetric tilt boundary of Mo (bcc), in which the guest changes", "Sn at the grain boundaries of Mo (bcc), in which the boundary changes", "Sn at the Σ13 (510)[001] symmetric tilt boundary of bcc metals, in which the host changes"], "method": "Plane-wave PAW r²SCAN, at a cutoff of 450 eV, with no spin–orbit coupling, zero-point energy or entropy. The periodic cell has 126 sites and one guest for every 0.76 nm² of the boundary, 9.3 Å from its images. Its size is fixed, and its second boundary, whose atoms are held, is 13.2 Å away. The learned potential PET-MAD proposed forms at the boundary from 22 starts. r²SCAN relaxed 6 of those forms, mostly the likeliest to be lowest. The perfect crystal, in a cell of 128 sites, was searched likewise. The starts had the guest both on sites and in holes, and an atom that it replaces goes to the perfect crystal. A guest beside a vacancy wasn't tried, and a large one may lie lower there. Relaxations ran to 0.015 eV/Å, looser than the program's default, on 6 k-points with a Gaussian smearing of 0.25 eV. Each energy is a single point on 30 k-points, at a smearing of 0.15 eV, with a search for lower electronic states, extrapolated to no smearing. In those the program solves a few k-points and interpolates to the rest, which isn't its default, and the search's trials take a coarser mesh. The other cells' meshes are about as dense. The other methods are such single points on r²SCAN's lowest structures, scaled to their own volume of Mo: PBEsol (300 eV, lengths × 0.9932) and RPBE (300 eV, lengths × 1.008). Neighbours are an element's atoms up to 1.25 times as far as its nearest. A segregation energy is a form's energy less that of the guest's lowest form in the perfect crystal, so a negative one means that the boundary binds it. Whether the guest would dissolve or precipitate isn't tested.", "known_errors": "In our tests on 14 cases in metals, twice the area moved the lowest segregation energy by 0.04 eV on average (6% of the mean size, and at most 0.20 eV), and the change in the work of separation by 0.05 eV on average (5% of the mean size, and at most 0.39 eV). Harder searches on other potentials found a form over 0.05 eV lower, in the bulk or at the boundary, in none of 40 random cases, and on the faces in 1 of 40.", "lab_check": "This sort missed its lab check, of segregation energies in metals. Differences between guests' enthalpies in one metal were off by 0.43 eV, or 139% of their measured size. The median of three of our higher-energy boundaries stood for a polycrystal. Ours is the lowest site's energy at 0 K, while a measurement is made hot, and averages over many sites.", "clean_boundary": {"method": "r²SCAN", "crystal": "bcc", "sigma": 13, "disorientation_deg": 22.62, "energy_J_m2": 1.951, "excess_volume_A": 0.21, "work_of_separation_J_m2": 4.9, "roomiest_hole_radius_A": 2.31, "roomiest_hole_radius_in_the_bulk_A": 1.76, "repeat_in_coincidence_cells": 1, "found_by": "A search of 3,068 trials on interatomic potentials, ranked by the learned PET-MAD, varied the grains' slide, the boundary's number of atoms and its repeat, at the crystal's composition. r²SCAN relaxed the lowest candidates, and this is the lowest of those that ended soundly, or the simplest that ties with it."}, "in_the_perfect_crystal": [{"form": "in place of Mo", "r²SCAN": {"site_without_the_guest": {"neighbours": "14 Mo at a mean 2.91 Å", "Voronoi_volume_A3": 15.6}, "guest_to_neighbours_A": {"Mo": [2.8, 2.8, 2.8, 2.8, 2.8, 2.8, 2.8, 2.8, 3.14, 3.14, 3.14, 3.14, 3.14, 3.14]}, "guest_Voronoi_volume_A3": 16.5, "largest_move_of_the_host_A": 0.07, "guest_Bader_charge_e": -0.22}}], "at_the_boundary": [{"form": "in place of Mo, on the plane (the roomiest site)", "such_places_per_nm2": 3.95, "r²SCAN": {"site_without_the_guest": {"neighbours": "15 Mo at a mean 3.09 Å", "Voronoi_volume_A3": 18.9}, "guest_to_neighbours_A": {"Mo": [2.98, 2.98, 2.99, 2.99, 3.03, 3.03, 3.03, 3.03, 3.14, 3.15, 3.17, 3.17, 3.28, 3.59, 3.59]}, "guest_Voronoi_volume_A3": 20.1, "largest_move_of_the_host_A": 0.11, "guest_Bader_charge_e": -0.19, "segregation_energy_eV": -1.19}}, {"form": "in place of Mo, 2.2 Å from the plane", "such_places_per_nm2": 7.9, "r²SCAN": {"site_without_the_guest": {"neighbours": "12 Mo at a mean 2.89 Å", "Voronoi_volume_A3": 16.5}, "guest_to_neighbours_A": {"Mo": [2.73, 2.73, 2.79, 2.79, 2.88, 2.95, 2.95, 3.05, 3.05, 3.14, 3.14, 3.36]}, "guest_Voronoi_volume_A3": 18.1, "largest_move_of_the_host_A": 0.21, "guest_Bader_charge_e": -0.3, "segregation_energy_eV": -0.69}}, {"form": "in place of Mo, 1.3 Å from the plane", "such_places_per_nm2": 7.9, "r²SCAN": {"site_without_the_guest": {"neighbours": "10 Mo at a mean 2.78 Å", "Voronoi_volume_A3": 16.1}, "guest_to_neighbours_A": {"Mo": [2.61, 2.7, 2.7, 2.78, 2.78, 2.82, 2.82, 2.94, 3.15, 3.16, 3.25]}, "guest_Voronoi_volume_A3": 17.4, "largest_move_of_the_host_A": 0.15, "guest_Bader_charge_e": -0.26, "segregation_energy_eV": -0.42}}, {"form": "in place of Mo, 1.6 Å from the plane", "such_places_per_nm2": 7.9, "r²SCAN": {"site_without_the_guest": {"neighbours": "14 Mo at a mean 2.93 Å", "Voronoi_volume_A3": 16.0}, "guest_to_neighbours_A": {"Mo": [2.75, 2.75, 2.79, 2.79, 2.89, 2.93, 2.94, 2.99, 2.99, 3.15, 3.15, 3.16, 3.33, 3.36]}, "guest_Voronoi_volume_A3": 17.4, "largest_move_of_the_host_A": 0.23, "guest_Bader_charge_e": -0.24, "segregation_energy_eV": -0.33}}, {"form": "in place of Mo, on the plane (the tightest site)", "such_places_per_nm2": 3.95, "r²SCAN": {"site_without_the_guest": {"neighbours": "13 Mo at a mean 2.84 Å", "Voronoi_volume_A3": 15.0}, "guest_to_neighbours_A": {"Mo": [2.72, 2.72, 2.72, 2.72, 2.78, 2.78, 2.79, 2.79, 2.97, 2.97, 3.17, 3.17, 3.17]}, "guest_Voronoi_volume_A3": 15.9, "largest_move_of_the_host_A": 0.08, "guest_Bader_charge_e": -0.25, "segregation_energy_eV": 0.0}}, {"form": "in place of Mo, 3.0 Å from the plane", "such_places_per_nm2": 7.9, "r²SCAN": {"site_without_the_guest": {"neighbours": "14 Mo at a mean 2.90 Å", "Voronoi_volume_A3": 15.4}, "guest_to_neighbours_A": {"Mo": [2.75, 2.75, 2.77, 2.78, 2.84, 2.84, 2.84, 2.84, 2.94, 3.05, 3.1, 3.15, 3.16, 3.33]}, "guest_Voronoi_volume_A3": 16.4, "largest_move_of_the_host_A": 0.11, "guest_Bader_charge_e": -0.24, "segregation_energy_eV": 0.1}}], "lowest_form": {"segregation_energy_eV": {"r²SCAN": -1.19, "PBEsol": -1.18, "RPBE": -1.18}, "agreement": "The methods agree on the sign. In r²SCAN, PBEsol and RPBE the boundary binds the guest. They span 0.01 eV, or 1% of the largest."}, "cohesion": {"method": "The cell is parted at the weakest cut that was found for the clean boundary (others may be as weak) by 13 Å of vacuum, with a dipole correction, and relaxed. The change in the work of separation is the guest's energy on the faces less that in its lowest form at the boundary (Rice and Wang's measure), so a positive one strengthens it and a negative one embrittles it. This is ideal brittle parting, with no plasticity, and it matters only as far as the guest gathers there. r²SCAN relaxed 3 of the potential's forms on the faces.", "lab_check": "This sort passed its lab check, of the sign of a guest's effect on cohesion in metals. Most of those measurements are loose, and the size of the change is unchecked.", "with_the_guest_in_its_lowest_form_on_or_just_under_either_face": {"form": "in place of Mo, 0.4 Å beyond the outermost plane of a face", "r²SCAN": {"site_without_the_guest": {"neighbours": "7 Mo at a mean 2.80 Å"}, "guest_off_that_site_A": 0.43, "guest_to_neighbours_A": {"Mo": [2.89, 2.9, 2.9, 2.9, 3.15, 3.16, 3.18, 3.32]}, "largest_move_of_the_host_A": 0.11, "guest_Bader_charge_e": -0.34, "change_in_work_function_eV": 0.1, "segregation_energy_eV": -2.95}, "change_in_work_of_separation_eV_per_guest": {"r²SCAN": -1.76, "PBEsol": -1.68, "RPBE": -1.64}, "at_this_coverage": {"r²SCAN": {"J_m2": -0.37, "percent_of_the_clean_work": -7.6}}, "agreement": "The methods agree on the sign. In r²SCAN, PBEsol and RPBE it lowers the work of separation of the boundary. They span 0.12 eV, or 7% of the largest."}, "with_the_guest_left_where_that_cut_finds_it": {"form": "in place of Mo, in the outermost plane of a face", "r²SCAN": {"site_without_the_guest": {"neighbours": "9 Mo at a mean 2.90 Å"}, "guest_off_that_site_A": 0.51, "guest_to_neighbours_A": {"Mo": [2.92, 2.92, 2.94, 2.94, 3.14, 3.14, 3.18, 3.21, 3.44]}, "largest_move_of_the_host_A": 0.08, "guest_Bader_charge_e": -0.29, "change_in_work_function_eV": 0.03, "segregation_energy_eV": -2.84}, "change_in_work_of_separation_eV_per_guest": {"r²SCAN": -1.65, "PBEsol": -1.57, "RPBE": -1.52}, "at_this_coverage": {"r²SCAN": {"J_m2": -0.35, "percent_of_the_clean_work": -7.1}}, "agreement": "The methods agree on the sign. In r²SCAN, PBEsol and RPBE it lowers the work of this parting, which isn't the easiest. They span 0.13 eV, or 8% of the largest."}}, "structure": {"about": "The lowest form at the boundary, relaxed in r²SCAN, in Å, from the guest outwards. The boundary is normal to z.", "cell": [[4.726, 8.033, 0.0], [-4.726, 8.033, 0.0], [0.0, 0.0, 26.383]], "atoms": "Sn 0.00 0.00 0.00; Mo 1.59 1.03 -2.30; Mo -1.59 1.03 2.30; Mo 1.60 1.03 2.30; Mo -1.61 1.03 -2.30; Mo 1.59 -1.98 -1.65; Mo -1.60 -1.98 1.65; Mo 1.60 -1.97 1.65; Mo -1.60 -1.98 -1.65; Mo 3.14 -0.19 0.00; Mo -3.14 -0.19 0.00; Mo -0.01 2.89 -1.30; Mo 0.01 2.89 1.30; Mo 0.00 -3.28 0.00; Mo 0.00 -0.79 3.50; Mo -0.01 -0.78 -3.50; Mo 3.15 -0.77 -3.49; Mo -3.16 -0.77 3.49; Mo 3.16 -0.77 3.49; Mo -3.16 -0.77 -3.49; Mo -0.01 2.29 -4.21; Mo 0.00 2.29 4.21; Mo -0.01 -3.86 -2.99; Mo 0.00 -3.86 2.99; Mo 1.58 4.69 0.00; Mo -1.58 4.69 0.00; Mo 1.56 4.19 -2.98; Mo -1.57 4.19 2.98; Mo 1.58 4.19 2.98; Mo -1.58 4.19 -2.98; Mo 1.55 -5.17 -1.26; Mo -1.56 -5.17 1.26; Mo 1.58 -5.17 1.26; Mo -1.58 -5.17 -1.26; Mo 1.57 0.46 -5.37; Mo -1.58 0.46 5.37; Mo 1.58 0.46 5.37; Mo -1.59 0.46 -5.37; Mo 1.57 -2.62 -4.77; Mo -1.58 -2.62 4.77; Mo 1.58 -2.62 4.77; Mo -1.58 -2.62 -4.77; Mo 3.15 2.30 -4.18; Mo -3.15 2.30 4.18; Mo -3.16 2.30 -4.18; Mo 3.15 2.30 4.18; Mo 0.00 6.07 -1.60; Mo 0.00 6.07 1.60; Mo -0.01 -1.39 -6.61; Mo 0.00 -1.39 6.61; Mo 1.57 3.56 -6.00; Mo -1.57 3.56 6.00; Mo 1.58 3.56 6.00; Mo -1.58 3.56 -6.00; Mo -0.01 5.42 -4.75; Mo 0.00 5.42 4.75; Mo -0.01 -7.03 -2.20; Mo 0.01 -7.03 2.20; Mo -0.01 1.70 -7.22; Mo 0.00 1.70 7.22; Mo 3.15 -1.39 -6.62; Mo -3.15 -1.39 6.62; Mo 3.15 -1.39 6.62; Mo -3.16 -1.39 -6.62; Mo 0.00 -4.47 6.01; Mo -0.01 -4.47 -6.01; Mo 3.15 1.70 -7.21; Mo -3.15 1.70 7.21; Mo 3.15 1.70 7.21; Mo -3.16 1.70 -7.21; Mo 1.57 -0.17 -8.47; Mo -1.58 -0.17 8.47; Mo 1.58 -0.17 8.47; Mo -1.58 -0.17 -8.47; Mo 1.57 -3.24 -7.88; Mo -1.58 -3.24 -7.88; Mo -1.57 -3.24 7.88; Mo 1.58 -3.24 7.88; Mo 0.00 4.79 -7.87; Mo 0.00 4.79 7.88; Mo -0.01 -7.57 -5.35; Mo 0.00 -7.57 5.35; Mo 1.57 2.96 -9.03; Mo 1.58 2.96 9.03; Mo -1.58 2.96 9.03; Mo -1.58 2.96 -9.03; Mo 0.00 -2.01 -9.75; Mo 0.00 -2.01 9.75; Mo 0.00 1.07 -10.22; Mo 0.00 1.07 10.22; Mo 0.00 -5.07 9.03; Mo 0.00 -5.08 -9.03; Mo 3.15 -2.01 -9.75; Mo 3.15 -2.01 9.75; Mo -3.15 -2.01 9.75; Mo -3.16 -2.01 -9.75; Mo 3.15 1.07 -10.22; Mo 3.15 1.07 10.22; Mo -3.15 1.07 10.22; Mo -3.16 1.07 -10.22; Mo 0.00 7.87 8.46; Mo 0.00 7.87 -8.46; Mo 1.57 -0.81 11.59; Mo 1.57 -0.81 -11.59; Mo -1.58 -0.81 11.59; Mo -1.58 -0.81 -11.59; Mo -1.58 -3.79 -11.01; Mo 1.57 -3.79 -11.01; Mo -1.58 -3.79 11.01; Mo 1.57 -3.79 11.01; Mo 0.00 4.24 -11.01; Mo 0.00 4.24 11.01; Mo 1.57 2.39 11.92; Mo 1.57 2.39 -11.92; Mo -1.58 2.39 11.92; Mo -1.58 2.39 -11.92; Mo 0.00 -5.64 11.92; Mo 0.00 -5.64 -11.92; Mo 0.00 0.55 -13.19; Mo 0.00 -2.60 -13.19; Mo 3.15 0.55 -13.19; Mo -3.15 0.55 -13.19; Mo 0.00 7.22 11.59; Mo 0.00 7.22 -11.59; Mo 3.15 -2.60 -13.19; Mo -3.15 -2.60 -13.19"}, "run_times": ["relaxations with the learned potential PET-MAD, which propose the guest's sites, 3 runs (126 to 128 atoms): 94 to 211 s each on 16 vCPUs (AMD EPYC).", "r²SCAN relaxation, 12 runs (126 to 129 atoms): 177 to 1,459 s each on 8 vCPUs (AMD EPYC, Intel Xeon).", "r²SCAN single point, with a search for lower electronic states, in the DFT code, 7 runs (126 to 128 atoms): 340 to 1,081 s each on 16 vCPUs (AMD EPYC, Intel Xeon).", "r²SCAN single point, with a search for lower electronic states, in the DFT code, 3 runs (126 to 128 atoms): 39 to 76 s each on one H100.", "PBEsol stresses of the perfect crystal, for its lattice, in the DFT code (1 atoms): 5 s on 16 vCPUs (AMD EPYC).", "PBEsol single point, with a search for lower electronic states, in the DFT code, 3 runs (126 to 128 atoms): 19 to 29 s each on one H200.", "PBEsol single point, with a search for lower electronic states, in the DFT code (128 atoms): 144 s on 16 vCPUs (AMD EPYC).", "RPBE stresses of the perfect crystal, for its lattice, in the DFT code (1 atoms): 4 s on 16 vCPUs (AMD EPYC).", "RPBE single point, with a search for lower electronic states, in the DFT code, 3 runs (126 to 128 atoms): 15 to 25 s each on one H200.", "RPBE single point, with a search for lower electronic states, in the DFT code (128 atoms): 100 s on 16 vCPUs (AMD EPYC).", "r²SCAN single point, with a search for lower electronic states, in the DFT code, 2 runs (126 atoms): 40 to 65 s each on one H200.", "PBEsol single point, with a search for lower electronic states, in the DFT code, 3 runs (126 atoms): 21 to 30 s each on one H100.", "RPBE single point, with a search for lower electronic states, in the DFT code, 3 runs (126 atoms): 22 to 28 s each on one H100.", "r²SCAN relaxation (126 atoms): 16 s on one H200.", "r²SCAN relaxation, 4 runs (126 to 127 atoms): 17 to 26 s each on one H100."]}